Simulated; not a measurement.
{"model": "It's a periodic stack at 0 K, which starts as one domain with abrupt, coherent interfaces, though the search may move their outermost anions. One slab of the electrode joins the film's top to the next image's bottom, which shorts the capacitor. The cell's area is 45.3 Å², each plane has 4 of the film's cations, and the electrodes are strained onto it. The alloy is one ordered arrangement, with the same composition in every layer, so its gap can differ from a random alloy's. Unless a change is named, the film starts stoichiometric, with each face ending in a whole plane of O, one for each outermost cation. Its polar axis is at about 55° to its normal. Polarisation is counted from the cubic fluorite's, with every O kept between its two planes of cations.", "method": "Plane-wave PAW DFT in VASP 6.6.1 at 520 eV, with 4 irreducible k-points, Gaussian smearing of 0.15 eV and no spin. For each face the learned potential PET-MAD proposed structures, from a basin-hopping search of the registry and the outermost atoms' places, at one orientation of the electrode. Where it found several low ones, they were ranked by three DFT steps each, in a film of 4 cation planes whose middle was held as in the bulk. The whole stack's atoms and its third cell vector were then relaxed in r²SCAN+rVV10, with PET-MAD proposing the steps. Every other method is a single point on that structure. In that relaxed stack PET-MAD tried 24 places for the atom. After three DFT steps its best starts had 0.00 eV (where the defect left its sort of site) and 0.02 eV (where the defect left its sort of site) over the one that was relaxed in r²SCAN+rVV10, as a neutral cell. The defect repeats every 45 Å² (2.2×10¹⁴ cm⁻²), with its nearest image 7.1 Å away. A defect can trade electrons with the electrodes, and a charged one is then a sheet of charge, which can cost more than a dilute one would. The O comes from O₂ at 0 K, with no zero-point energy or correction of the molecule's binding. Where atoms took each other's sites, the defect is given where it ended. The bands' shifts are those of the electrostatic potential at the cations. A barrier is the distance from the Fermi level to the film's band edge, extrapolated to its outermost cations along the straight line of the electrostatic potential at its middle's atoms, whose slope is the field. In a polar (001) fluorite that line is fitted with a tail from each face, which falls to 31% a plane, so its field is the one that the middle would have without the faces' distortions. r²SCAN+rVV10's edges are those of a crystal that repeats the film's middle, on a Γ-centred mesh and without spin–orbit coupling. A layer's offset is null where it lacks a fifth or more of the bulk's anions.", "known_errors": "These energies have no measured values to be checked against. Faces of nearly the same energy can have very different barriers, and the search can miss a lower one. Between HfO₂, Hf₀.₅Zr₀.₅O₂ and ZrO₂ on one electrode, beyond the usual shift between those films, 30% of the barriers differed by over 0.25 eV (14% of their mean), and the worst by 2.5 eV, which can reverse the change on switching. So such a difference may come from the face that was found, and not from the film or electrode.", "numerical_checks": "The relaxation took 11 DFT points, and left a largest force of 0.024 eV/Å. A single point with spin ended with no moment over 0.05 µB.", "doubts": ["Some of these results are doubtful; see the notes after them."], "the_film's_bulk": {"lattice": "stress-free", "atoms_in_its_cell": 12, "that_cell's_r²SCAN+rVV10_edges_A": [5.245, 5.035, 5.057], "angles_deg": [90.0, 90.0, 90.0], "gaps_eV": {"r²SCAN+rVV10": 4.59, "PBEsol": 4.03, "LDA": 3.97, "RPBE": 4.14, "TASK": 5.33, "HSE06": 5.75}, "the_polar_phase's_r²SCAN+rVV10_polarisation_across_the_film_uC_per_cm2": 31.9, "its_PBEsol_optical_permittivity": 5.31}, "the_electrodes": {"crystal": "hcp Ru", "face": "Ru(0001)", "r²SCAN+rVV10_bulk_a_b_c_A": [2.699, 2.699, 4.255], "principal_strains_to_fit_the_film_percent": [2.6, -0.1], "atomic_planes": 6, "atoms_in_its_first_plane": {"Ru": 7}}, "without_the_defect": {"outcome": "It stays polar, with 109% of the bulk's polarisation across its middle.", "r²SCAN+rVV10_barriers_at_the_bottom_and_top_eV": {"for_electrons": [1.82, 2.02], "for_holes": [2.77, 2.56]}, "r²SCAN+rVV10_upward_field_MV_per_cm": 1.4}, "r²SCAN+rVV10_surroundings": {"the_moved_or_added_atom": {"height_above_the_bottom_cation_plane_A": 15.79, "its_nearest_atoms_A": "Ru 1.97; Hf 1.99; Hf 2.21; O 2.42; O 2.66; O 2.71; O 2.76; O 2.97", "Bader_charge_e": -1.16}, "electrons_that_the_electrode's_own_atoms_gain_at_the_bottom_and_top_by_Bader": [-0.04, -0.82], "cation_planes_from_the_bottom": {"height_A": [0.0, 2.96, 5.91, 8.86, 11.79, 14.74], "cations'_offset_above_their_layer's_anions_A": [0.17, 0.2, 0.19, 0.2, 0.19, 0.22], "that_offset_in_the_bulk_A": [0.17, 0.17, 0.17, 0.17, 0.17, 0.17], "states_at_the_Fermi_level_per_eV_and_cation": [0.081, 0.0047, 0.00021, 0.00024, 0.0034, 0.077], "cations'_mean_Bader_charge_e": [2.57, 2.67, 2.67, 2.67, 2.67, 2.57], "that_offset_without_the_defect_A": [0.16, 0.19, 0.18, 0.18, 0.18, 0.23], "the_defect's_shift_of_the_bands_against_the_Fermi_level_eV": [0.04, 0.1, 0.16, 0.2, 0.19, 0.07]}}, "r²SCAN+rVV10_structure": {"formula": "O49Hf12Zr12Ru42", "cell_A": [[-3.486, 6.227, 0.0], [-7.27, 0.0, 0.0], [1.573, 1.727, 31.002]], "only_these_atoms_are_printed": "those within 4.5 Å of the defect", "atoms_x_y_z_A": "Zr -8.36 5.43 11.80; O -6.56 4.25 12.42; O -1.47 1.36 12.71; O -10.11 5.36 12.84; O -3.91 2.86 13.41; O -4.04 0.09 13.45; O -6.52 2.13 13.88; O -4.94 5.55 14.20; O -8.55 3.55 14.46; Hf -6.66 4.36 14.53; Zr -1.00 1.37 14.77; Zr -3.21 4.23 14.78; Hf -4.77 1.31 14.87; O -6.54 0.25 15.57; O -2.91 1.91 15.58; O -5.10 3.41 15.59; O -7.44 5.70 15.79; Ru -5.27 3.51 17.65; Ru -6.01 0.76 17.65; Ru -3.16 1.76 17.66; Ru -7.93 2.63 17.71; Ru -7.37 5.30 17.72; Ru -4.70 6.18 17.74; Ru -2.66 4.39 17.75; Ru -2.78 0.23 19.72; Ru -6.85 3.79 19.73; Ru -8.89 5.57 19.75"}, "notes_on_the_results": {"doubts": ["The moved or added atom left the layer that it was put in, so the energy is that of the place where it ended.", "At one face or both, the electrode's atoms moved by a median of up to 0.4 Å against the film, so the energy includes its sliding or rearranging."]}, "run_times": ["r²SCAN+rVV10 relaxation of the film's bulk crystal in VASP (12 atoms): 830 s on 32 vCPUs (AMD EPYC).", "r²SCAN+rVV10, PBEsol, LDA, RPBE, TASK band edges of the film's bulk crystal in VASP (12 atoms): 117 s on 32 vCPUs (AMD EPYC).", "HSE06 band edges of the film's bulk crystal in VASP (12 atoms): 3,415 s on 32 vCPUs (AMD EPYC).", "r²SCAN+rVV10 Berry phases and PBEsol optical permittivity of the film's bulk crystal in VASP (12 atoms): 938 s on 32 vCPUs (AMD EPYC).", "r²SCAN+rVV10 relaxation of an electrode's bulk crystal in VASP (2 atoms): 217 s on 16 vCPUs (AMD EPYC).", "r²SCAN+rVV10 relaxation and single points of a molecule in VASP (2 atoms): 313 s on 16 vCPUs (AMD EPYC).", "search for an interface's structure with the learned potential PET-MAD, 2 runs (78 atoms): 348 to 415 s each on 32 vCPUs (AMD EPYC).", "first relaxation of a capacitor with the learned potential PET-MAD, 5 runs (90 to 114 atoms): 17 to 27 s each on 8 vCPUs (AMD EPYC, Intel Xeon).", "r²SCAN+rVV10 relaxation of a capacitor in VASP, with steps from PET-MAD, 9 runs (90 to 115 atoms): 1,007 to 5,060 s each on 32 vCPUs (AMD EPYC, Intel Xeon).", "search for a defect's site with the learned potential PET-MAD (114 atoms): 103 s on 32 vCPUs (AMD EPYC).", "r²SCAN+rVV10 single point of a capacitor in VASP, with Bader charges by critic2, 2 runs (114 to 115 atoms): 701 to 1,177 s each on 32 vCPUs (Intel Xeon).", "PBEsol, LDA, RPBE single points of a capacitor in VASP, 2 runs (114 to 115 atoms): 815 to 1,284 s each on 32 vCPUs (AMD EPYC).", "PBEsol single point of a capacitor in VASP, 2 runs (114 to 115 atoms): 987 to 1,480 s each on 32 vCPUs (AMD EPYC).", "r²SCAN+rVV10 single point of a capacitor with spin in VASP, 2 runs (114 to 115 atoms): 1,820 to 2,993 s each on 32 vCPUs (AMD EPYC, Intel Xeon).", "TASK single point of a capacitor in VASP (114 atoms): 727 s on 32 vCPUs (Intel Xeon).", "r²SCAN+rVV10 band edges and Berry phase of a crystal that repeats the film's middle in VASP (12 atoms): 73 s on 32 vCPUs (AMD EPYC)."]}